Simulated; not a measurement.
{"material": "Fm-3m Rh₂P(100) on P6₃/mmc WS₂(0001)", "family": "metals on semiconductors and insulators", "design": {"substrate": "WS2", "film": "Rh2P", "fit": 1}, "method": "One abrupt interface between two stoichiometric slabs in vacuum, at 0 K, with the film strained to the substrate. Indices are on the axes of each space group's standard setting. Each crystal was relaxed beforehand in r²SCAN+rVV10 in VASP. The learned potential PET-MAD ranked its faces and endings, and with D3 chose the arrangement, and but for magnetic metals and some other magnets set the film's thinning and inner displacements and each slab's far face, which DFT holds as they are. r²SCAN+rVV10 in our DFT code (PAW, 480 eV, dipole correction) relaxed up to 6 Å on each side of the interface, and the same atoms of each slab alone, for up to three pairs of endings. The values are those of the pair with the highest work of separation less the cost of its two cuts, which is the potential's less what the bare slabs gain in DFT. Band edges are those of the unstrained bulk crystals in HSE06, plus any spin–orbit shift from r²SCAN in VASP, lined up by the atoms' potentials in each slab's middle, and followed to the interface along any field there.", "check_against_measurements": {"summary": "The barriers were compared with published measurements on 249 pairs, whatever face was measured and with a pair's two barriers related by its measured gap, and were 0.45 eV off for electrons and 0.53 for holes (root mean square), with the largest misses on wide gaps. Their differences between two substrates under one metal beat predicting none, though for electrons only narrowly without the gaps of over 5 eV, but those between two metals on one substrate didn't: they were 0.44 eV off against 0.38, though 70% of those measured at 0.2 eV or more had the right sign. The works were compared with those of 62 pairs, mostly from liquid drops on ceramics or glass and then raised by 28% (the median by which the solid metals' calculated surface energies exceed their liquids' measured surface tensions), and were 0.76 J/m² too high on average, most of all on nitrides, SiC and diamond, and their differences were worse than predicting none (1.04 against 0.54 J/m²). The dipole is unchecked. Where two metals' barriers were calculated to differ by 0.65 eV or more, the measured difference was typically a third of that, so a ranking of metals is the calculation's, and may not hold in real contacts. The 25 electron barriers that were calculated at 0.6 eV or less, with 1.5 eV or more for holes, were 0.5 eV too low on average. About a fifth of the library was added after this comparison: most of its magnets, ordered alloys and semimetals, every crystal of over 24 atoms, and those with Pr, Nd or a noble gas. Eleven electron barriers with those metals, seven of them Cr's, were then 0.77 eV off, or 0.43 without Cr on BN, which was 2.2 eV too low. Three more were stopped unfinished.", "properties": {"electron barrier": {"bar": "missed, with an error in a change of substrate of 0.63 eV, against a bar of 0.40 and 1.31 for predicting no change", "least_change_taken_as_resolved": "0.65 eV"}, "hole barrier": {"bar": "missed, with an error in a change of substrate of 0.80 eV, against a bar of 0.40 and 1.71 for predicting no change", "least_change_taken_as_resolved": "0.8 eV"}}, "failed": {"a barrier's change between two metals on one substrate": "an error of 0.44 eV, against a bar of 0.40 and 0.38 for predicting no change", "work of separation": "an error in a change of 1.04 J/m², against a bar of 0.45 and 0.54 for predicting no change"}}, "known_limit": "Against measurements of liquid metals on crystals with a gap, this method's works of separation did worse than predicting no change. They are those of ideal, clean faces, and can be many times the measured ones, above all on diamond, SiC and nitrides.", "warnings": ["Nothing tests how far the two crystals would react in time, or whether this interface could be grown. Other faces, endings or oxygen contents can give very different values."], "caution": "Some of these results are doubtful; see the notes after them.", "substrate": {"formula": "WS2", "space_group": "P6_3/mmc", "lattice_lengths_A": [3.167, 3.167, 12.419], "face": "(0001)", "cells_in_the_ending": 1, "outer_planes_before_relaxing": "S, W at 1.6 Å", "on_the_relaxed_bare_face": "each element's outermost atom lies at a depth of 0.0 Å for S and 1.6 Å for W", "hse06_gap_eV": 1.5, "r2scan_rvv10_gap_without_spin_orbit_coupling_eV": 1.11, "spin_orbit_coupling_included": true, "bare_ionisation_energy_eV": 5.46, "bare_electron_affinity_eV": 3.95}, "film": {"formula": "Rh2P", "space_group": "Fm-3m", "lattice_lengths_A": [5.498, 5.498, 5.498], "face": "(100)", "cells_in_the_ending": 1, "outer_planes_before_relaxing": "Rh₂, P at 1.4 Å, Rh₂ at 2.7 Å", "on_the_relaxed_bare_face": "each element's outermost atom lies at a depth of 0.0 Å for Rh and 1.3 Å for P", "note": "The lattice lengths are the unstrained crystal's, and the bare levels the strained film's.", "bare_work_function_eV": 4.9}, "fit": "3 cells of Rh₂P(100) on 5 of WS₂(0001), with [001] along [1-100], in 43.4 Å² and 105 atoms; the film is strained by −0.2% and −4.0% in the plane and +1.0% along its normal", "values": {"electron_barrier_eV": 0.58, "hole_barrier_eV": 0.92, "work_of_separation_J_per_m2": 1.92, "shortest_distance_across_A": 2.27, "interface_dipole_eV": 0.37}, "standard_errors": {}, "definitions": {"electron_barrier_eV": "The substrate's conduction edge less the Fermi level.", "hole_barrier_eV": "The Fermi level less the substrate's valence edge.", "work_of_separation_J_per_m2": "The energy to part the interface into two relaxed slabs, with the film still strained.", "shortest_distance_across_A": "The shortest distance between an atom of the substrate and one of the film.", "interface_dipole_eV": "How far joining raises the film's levels against the substrate's, from where a common vacuum level puts them."}, "search": ["the learned potential PET-MAD, with D3's dispersion, relaxed 32 placings of 2 pairs of endings, and has a work of separation of 2.26 J/m² for this one", "WS₂ ends, before relaxing and in one cell of its face, in S, W at 1.6 Å", "Rh₂P ends, before relaxing and in one cell of its face, in Rh₂, P at 1.4 Å, Rh₂ at 2.7 Å"], "other_endings": [], "bonding": "shortest distance across 2.27 Å (Rh–S, the film's atom first); contacts within 1.17 times their covalent radii and 0.7 Å of both atoms' shortest: Rh–S 13.8 per nm² at 2.27–2.55 Å", "structure": {"cell_A": [[0.0, 5.486, 0.0], [-7.919, -2.743, 0.0], [0.0, 0.0, 50.4]], "symbols": "S W S S W S S W S S W S S W S S W S S W S S W S S W S S W S S W S S W S S W S S W S S W S S W S S W S S W S S W S S W S P Rh Rh P Rh Rh P Rh Rh P Rh Rh P Rh Rh P Rh Rh P Rh Rh P Rh Rh P Rh Rh P Rh Rh P Rh Rh P Rh Rh P Rh Rh P Rh Rh P Rh Rh", "substrate_atoms": 60, "positions_from_the_learned_potential_A": [[-4.75, 0.91, 7.09], [-6.34, 1.83, 8.65], [-4.75, 0.91, 10.22], [-6.33, 1.83, 13.27], [-4.75, 0.91, 14.83], [-6.33, 1.83, 16.39], [-4.75, 0.91, 19.48], [-6.33, 1.83, 21.04], [-4.75, 0.91, 22.6], [-6.32, 1.83, 25.67], [-4.75, 0.92, 27.25], [-6.37, 1.86, 28.8], [-1.58, 0.91, 7.09], [-3.17, 1.83, 8.65], [-1.58, 0.91, 10.22], [-3.17, 1.83, 13.27], [-1.58, 0.91, 14.83], [-3.17, 1.83, 16.39], [-1.58, 0.91, 19.48], [-3.17, 1.83, 21.04], [-1.58, 0.91, 22.6], [-3.16, 1.82, 25.7], [-1.57, 0.92, 27.26], [-3.16, 1.85, 28.84], [-3.17, 3.66, 7.09], [-4.75, -0.92, 8.65], [-3.17, 3.66, 10.22], [-4.75, -0.91, 13.27], [-3.17, 3.66, 14.83], [-4.75, -0.91, 16.39], [-3.17, 3.66, 19.48], [-4.75, -0.91, 21.04], [-3.17, 3.66, 22.6], [-4.74, -0.9, 25.68], [-3.16, 3.65, 27.24], [-4.74, -0.92, 28.79], [-6.33, -1.83, 7.09], [-0.0, 1.83, 8.65], [-6.33, -1.83, 10.22], [-0.0, 1.83, 13.27], [-6.33, -1.83, 14.83], [-0.0, 1.83, 16.39], [-6.33, -1.83, 19.48], [-0.0, 1.83, 21.04], [-6.33, -1.83, 22.6], [-7.92, -0.91, 25.68], [-6.32, -1.82, 27.23], [-7.87, -0.88, 28.81], [-7.92, 0.91, 7.09], [-1.58, 4.57, 8.65], [-7.92, 0.91, 10.22], [-1.58, 4.57, 13.27], [-0.0, 3.66, 14.83], [-1.58, 4.57, 16.39], [-0.0, 3.66, 19.48], [-1.58, 4.57, 21.04], [-0.0, 3.66, 22.6], [-1.58, 4.59, 25.68], [-7.92, 0.92, 27.23], [-1.58, 4.56, 28.79], [-5.77, 0.49, 43.31], [-4.45, -0.88, 42.04], [-4.45, 1.86, 42.04], [-5.77, 3.23, 40.65], [-7.09, -0.88, 39.26], [-4.45, -0.88, 39.26], [-5.77, 0.49, 37.89], [-4.45, -0.88, 36.5], [-7.09, -0.88, 36.5], [-5.77, 3.24, 35.13], [-7.09, -0.87, 33.75], [-7.09, 1.87, 33.75], [-5.77, 0.5, 32.36], [-4.53, -0.98, 31.05], [-7.22, -0.7, 31.04], [-3.13, 3.23, 43.31], [-1.81, 1.86, 42.04], [-1.81, 4.6, 42.04], [-3.13, 0.49, 40.65], [-4.45, 1.86, 39.26], [-1.81, 1.86, 39.26], [-3.13, 3.23, 37.89], [-1.81, 1.86, 36.5], [-4.45, 1.86, 36.5], [-3.13, 0.48, 35.13], [-4.45, 1.85, 33.76], [-4.45, -0.89, 33.75], [-3.13, 3.22, 32.36], [-1.86, 1.77, 31.02], [-4.38, 1.76, 31.03], [-0.49, 0.49, 43.31], [-7.09, 1.86, 42.04], [-7.09, -0.88, 42.04], [-0.49, 3.23, 40.65], [-1.81, 4.6, 39.26], [-7.09, 1.86, 39.26], [-0.49, 0.49, 37.89], [-7.09, 1.86, 36.5], [-1.81, 4.6, 36.5], [-0.49, 3.24, 35.13], [-1.81, 4.6, 33.75], [-1.81, 1.85, 33.75], [-0.49, 0.5, 32.36], [-6.96, 2.04, 31.04], [-1.74, 4.51, 31.05]], "relaxed_positions_A": [[-4.75, 0.91, 7.09], [-6.34, 1.83, 8.65], [-4.75, 0.91, 10.22], [-6.33, 1.83, 13.27], [-4.75, 0.91, 14.83], [-6.33, 1.83, 16.39], [-4.75, 0.91, 19.48], [-6.33, 1.83, 21.04], [-4.75, 0.91, 22.6], [-6.32, 1.83, 25.68], [-4.75, 0.92, 27.26], [-6.37, 1.87, 28.82], [-1.58, 0.91, 7.09], [-3.17, 1.83, 8.65], [-1.58, 0.91, 10.22], [-3.17, 1.83, 13.27], [-1.58, 0.91, 14.83], [-3.17, 1.83, 16.39], [-1.58, 0.91, 19.48], [-3.17, 1.83, 21.04], [-1.58, 0.91, 22.6], [-3.16, 1.81, 25.69], [-1.57, 0.92, 27.27], [-3.16, 1.85, 28.86], [-3.17, 3.66, 7.09], [-4.75, -0.92, 8.65], [-3.17, 3.66, 10.22], [-4.75, -0.91, 13.27], [-3.17, 3.66, 14.83], [-4.75, -0.91, 16.39], [-3.17, 3.66, 19.48], [-4.75, -0.91, 21.04], [-3.17, 3.66, 22.6], [-4.74, -0.9, 25.68], [-3.16, 3.65, 27.23], [-4.73, -0.93, 28.8], [-6.33, -1.83, 7.09], [-0.0, 1.83, 8.65], [-6.33, -1.83, 10.22], [0.0, 1.83, 13.27], [-6.33, -1.83, 14.83], [0.0, 1.83, 16.39], [-6.33, -1.83, 19.48], [0.0, 1.83, 21.04], [-6.33, -1.83, 22.6], [-7.92, -0.91, 25.68], [-6.33, -1.82, 27.23], [-7.86, -0.87, 28.82], [-7.92, 0.91, 7.09], [-1.58, 4.57, 8.65], [-7.92, 0.91, 10.22], [-1.58, 4.57, 13.27], [0.0, 3.66, 14.83], [-1.58, 4.57, 16.39], [0.0, 3.66, 19.48], [-1.58, 4.57, 21.04], [0.0, 3.66, 22.6], [-1.58, 4.59, 25.68], [-7.91, 0.92, 27.23], [-1.59, 4.55, 28.8], [-5.77, 0.49, 43.35], [-4.45, -0.89, 42.08], [-4.45, 1.86, 42.08], [-5.77, 3.23, 40.69], [-7.09, -0.89, 39.3], [-4.45, -0.89, 39.3], [-5.77, 0.49, 37.93], [-4.45, -0.88, 36.54], [-7.09, -0.88, 36.54], [-5.77, 3.23, 35.16], [-7.09, -0.88, 33.78], [-7.09, 1.87, 33.78], [-5.77, 0.51, 32.4], [-4.54, -0.99, 31.06], [-7.22, -0.66, 31.06], [-3.13, 3.23, 43.35], [-1.81, 1.86, 42.08], [-1.81, 4.6, 42.08], [-3.13, 0.49, 40.69], [-4.45, 1.86, 39.3], [-1.81, 1.86, 39.3], [-3.13, 3.23, 37.93], [-1.81, 1.86, 36.54], [-4.45, 1.86, 36.54], [-3.13, 0.48, 35.16], [-4.45, 1.86, 33.78], [-4.45, -0.89, 33.77], [-3.13, 3.2, 32.37], [-1.87, 1.75, 31.05], [-4.39, 1.75, 31.05], [-0.49, 0.49, 43.35], [-7.09, 1.86, 42.08], [-7.09, -0.88, 42.08], [-0.49, 3.23, 40.69], [-1.81, 4.6, 39.3], [-7.09, 1.86, 39.3], [-0.49, 0.49, 37.93], [-7.09, 1.86, 36.54], [-1.81, 4.6, 36.54], [-0.49, 3.23, 35.16], [-1.81, 4.6, 33.77], [-1.81, 1.85, 33.78], [-0.49, 0.5, 32.39], [-6.96, 2.08, 31.06], [-1.73, 4.5, 31.06]], "largest_force_eV_per_A": 0.017}, "notes_on_the_results": {"warnings": ["Alone, the slab of Rh₂P has rearranged, moving an atom of Rh by 1.4 Å. Its bare levels are that slab's, and the work is measured against it."]}, "run_times": ["structure search with the learned potential PET-MAD and D3 (105 atoms): 201 s on 16 vCPUs (AMD EPYC).", "r²SCAN+rVV10 potentials and edges of a bulk crystal in our DFT code (6 atoms): 7 s on 16 vCPUs (AMD EPYC).", "HSE06 band edges of a bulk crystal in our DFT code (6 atoms): 10 s on 16 vCPUs (AMD EPYC).", "r²SCAN+rVV10 relaxation of a slab in our DFT code, 3 runs (45 to 105 atoms): 40 to 315 s each on 16 vCPUs (Intel Xeon).", "r²SCAN+rVV10 single point of a slab in our DFT code, 3 runs (45 to 105 atoms): 67 to 184 s each on 16 vCPUs (Intel Xeon)."]}